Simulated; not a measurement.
{"formula": "Li2IrCl6", "space_group": "Pnnm", "property": "effective masses", "method": {"name": "r²SCAN without spin–orbit coupling or phonons, as the bare bands' conductivity masses, averaged over each edge's carriers at 300 K", "program": "The DFT code and BoltzTraP2 26.3.1", "known_error": "We have no test on magnets, whose masses depend strongly on the functional."}, "notes": ["A carrier's mass is the harmonic mean over directions.", "The distance to the next band is the least at one k-point, among the states within 0.1 eV of the edge.", "A density-of-states mass is that of one band with both spins which would hold as many carriers.", "Spin–orbit coupling on its heavy atoms can change the masses markedly.", "The moments are held in their order, which a real crystal may have lost at 300 K. Another order, even of nearly the same energy, can halve or double a heavy mass.", "Coordinates of k are in the reciprocal axes of the conventional cell.", "The remaining notes are on the crystal's structure and ground state.", "The ground state's two gaps alone don't show whether spin–orbit coupling has inverted the bands.", "The magnetic orders were compared without spin–orbit coupling, which is strong on Ir, and can change which is lowest.", "r²SCAN can choose the wrong magnetic order, or give one to a crystal that really has none."], "caution": "Some of these results are doubtful; see the notes after them.", "values": {"electron_mass_mₑ": 1.9, "electron_masses_by_direction_mₑ": {"along c": 1.3, "along a": 2.4, "along b": 2.5}, "electron_density_of_states_mass_mₑ": 1.0, "effective_density_of_conduction_states_at_300_K_per_cm3": 2.7e+19, "conduction_bottom_at": "Γ", "distance_to_the_next_conduction_band_of_its_spin_eV": 0.16, "distance_to_the_conduction_bottom_of_the_other_spin_eV": 2.43, "hole_mass_mₑ": 2.7, "hole_masses_by_direction_mₑ": {"along b": 1.6, "along a": 2.3, "along c": 23}, "hole_density_of_states_mass_mₑ": 4.4, "effective_density_of_valence_states_at_300_K_per_cm3": 2.3e+20, "valence_top_at": "near k = (0.29, 0.47, 0.49)", "distance_to_the_next_valence_band_of_its_spin_eV": 0.0, "distance_to_the_valence_top_of_the_other_spin_eV": 0.13}, "structure": {"cell": {"a": 5.855, "b": 6.297, "c": 10.389}, "sites": [["Li", "4e", 0, 0, 0.1701], ["Ir", "2c", 0, 0.5, 0], ["Cl", "4g", 0.2306, 0.193, 0], ["Cl", "8h", 0.2212, 0.661, 0.1573]], "relaxed_in": "r²SCAN", "starting_structure": "a guess, made by putting other elements into another crystal's structure, and relaxing or resizing it with learned potentials"}, "ground_state": {"method": "r²SCAN", "program": "dft", "energy_above_hull_meV_per_atom": 0, "magnetic_order": "ferromagnetic", "kind_of_order_is_decided_in_this_method": false}, "notes_on_the_results": {"notes": ["The gap of these bands, 0.13 eV, is well under HSE06's, 1.22, so their edges may be other states than the real ones, or have other shapes.", "The remaining notes are on the crystal's structure and ground state.", "The magnetic order is undecided, since the lowest states are too close to rank with confidence.", "The gap depends on the order: in r²SCAN and on the same k-points, another state, with opposed spins and no net moment, has a gap that is 0.12 eV wider.", "Without a U, the gap in r²SCAN of a compound with moments on an open d shell can be several times too narrow."]}, "run_times": {"this_property": ["r²SCAN single point with band energies, 6 runs (18 atoms, 96 k-points, spin-polarised): from 26 s (bands at 1 k-point) to 54 s (bands at 320 k-points) on 16 vCPUs (Intel Xeon), summing to 4.2 min.", "BoltzTraP2, band interpolation and Boltzmann transport (18 atoms, 10 bands, 468 irreducible k-points): 6 s on 4 vCPUs (AMD EPYC).", "Together these used 68 vCPU-minutes."]}}